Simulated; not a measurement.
{"formula": "Ra2GdNbO6", "space_group": "Fm-3m", "property": "band gap", "method": {"name": "HSE06, without phonons or spin–orbit coupling, but for the values that name the coupling", "program": "dft", "known_error": "In our tests on 35 oxides of early transition metals to which it gave over 4 eV, HSE06's gap was always wider than the measured one, mostly an edge of absorption, by 1.0 eV on average."}, "notes": ["The least direct gap is taken within one spin.", "That is with the moments along c, and is only an estimate, since a magnet's band edges may be other states in the two methods.", "The remaining notes are on the crystal's structure and ground state.", "Nearly all the compounds of Ra from which the hull is built are copies of like elements' compounds, so a missing competing phase is likelier than usual.", "r²SCAN can choose the wrong magnetic order, or give one to a crystal that really has none."], "caution": "The crystal's structure or ground state is in some doubt; see the notes after the results.", "structure": {"cell": {"a": 8.597}, "sites": [["Ra", "8c", 0.25, 0.25, 0.25], ["Gd", "4a", 0, 0, 0], ["Nb", "4b", 0.5, 0.5, 0.5], ["O", "24e", 0.2667, 0, 0]], "relaxed_in": "r²SCAN", "starting_structure": "a guess, made by putting other elements into another crystal's structure, with its cell estimated from like compounds, by learned potentials and a fit to DFT's volumes"}, "values": {"band_gap_eV": 4.41, "gap_type": "indirect, but nearly direct", "valence_top_at": "Γ", "conduction_bottom_at": "X", "least_direct_gap_eV": 4.43, "least_direct_gap_at": "X", "band_gap_with_spin_orbit_eV": 4.35}, "ground_state": {"method": "r²SCAN", "program": "dft", "energy_above_hull_meV_per_atom": 0, "band_gap_eV": 3.33, "band_gap_with_spin_orbit_eV": 3.27, "magnetic_order": "ferromagnetic", "kind_of_order_is_decided_in_this_method": false}, "notes_on_the_results": {"notes": ["Both edges belong to the majority spin.", "The gap with spin–orbit coupling is HSE06's, less the 0.06 eV that the coupling takes from the gap in r²SCAN on this structure.", "The remaining notes are on the crystal's structure and ground state.", "The crystal's relaxation began in space group C2/m with 10 atoms in the primitive cell, and ended within 0.03 Å of the higher symmetry of space group Fm-3m.", "The magnetic order is undecided, since the lowest states are too close to rank with confidence.", "The gap depends on the order: in r²SCAN and on the same k-points, another state, with opposed spins and no net moment, has a gap that is 0.11 eV wider."]}, "run_times": {"this_property": ["HSE06 single point with band energies (10 atoms, 3×3×3 k-mesh, bands at 9 k-points, spin-polarised): 20 s on 16 vCPUs (Intel Xeon)."]}}